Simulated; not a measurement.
{"series": "Core-level shifts of the host's atoms around a guest on a site of O next to F on a site of O in bixbyite Sc₂O₃", "what_changes": "the guest and the charge, and with them at times the shape or the kind of site", "about": "These values are gathered from the members' own records, and the series may have further members that aren't given here. A pair of members is compared in the methods that have both. The methods disagree on it if two put it in opposite orders, each by more than any stated margin, and it's otherwise too close to tell if one is within that margin. Signs are counted likewise. A percentage is null where the mean size is within the margin. Agreement between methods doesn't show that they're right.", "quantities": [{"quantity": "the Sc 2p shift of the defect's own Sc, or else of the one whose bonds it changes most, or if our count of bonds finds none, of the one within 5.5 Å that has the largest initial-state shift, against its own site in the perfect crystal (or, if it's on none, the mean of the sites), in eV", "methods_and_checks": ["Each is a ΔSCF shift in VASP, with a whole core hole, on r²SCAN's structure in a cell of 160 sites, and is positive for a higher binding energy. A small v is a vacancy. This method missed its lab check: r²SCAN's shifts of hosts' atoms were a mean 56% off those measured for the same bonds at surfaces, at interfaces and in films, mostly too large at charged defects and too small at neutral ones, and its shifts of guests were 89% off. That of Si–H in silicon had the wrong sign, and no metal's line was checked."], "members": [{"member": "F_O–F_O(-2)", "note": "The Sc is on or near a site of its own, 1.9 Å from the nearest part of the defect, and has 4 O at 2.05 to 2.27 Å and 1 F at 2.13 Å.", "r²SCAN": -3.09, "HSE06": -3.68, "PBEsol": -2.7}, {"member": "F_O–F_O(0)", "note": "The Sc is on or near a site of its own, 2.0 Å from the nearest part of the defect, and has 4 O at 2.06 to 2.19 Å and 2 F at 2.06 to 2.66 Å.", "r²SCAN": -1.12, "HSE06": -1.44, "PBEsol": -0.9}], "agreement": {"margin": 0.1, "all methods": {"on_each_member's_sign": {"agree": 2, "disagree": 0}, "on_each_pair's_order": {"agree": 1, "disagree": 0}}, "HSE06 against r²SCAN": {"on_each_member's_sign": {"agree": 2, "disagree": 0}, "on_each_pair's_order": {"agree": 1, "disagree": 0}, "mean_difference": -0.455, "mean_absolute_difference_as_percent_of_the_mean_size": 21.6, "mean_absolute_difference_in_changes_between_members_as_percent_of_their_mean_size": 13.7}, "PBEsol against r²SCAN": {"on_each_member's_sign": {"agree": 2, "disagree": 0}, "on_each_pair's_order": {"agree": 1, "disagree": 0}, "mean_difference": 0.305, "mean_absolute_difference_as_percent_of_the_mean_size": 14.5, "mean_absolute_difference_in_changes_between_members_as_percent_of_their_mean_size": 8.6}}}]}